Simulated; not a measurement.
{"formula": "Ca3Ir8B6", "space_group": "Fmmm", "property": "Bader charges", "method": {"name": "r²SCAN, with Bader's analysis of the density", "program": "our DFT code", "known_error": "In our tests on over 100 crystals, our DFT code's and VASP's mean charges of an element differed by 0.01 e in the median, and by about 0.3 e at most, in perchlorates, where our DFT code's match a calculation with all the electrons."}, "notes": ["Sites are numbered by element in the order of the structure's list, and are given only where an element's atoms differ by 0.05 e or more.", "A Bader charge is not an oxidation state: in a salt it's usually smaller, and in an alloy it also counts how the atoms share the space.", "Our own script averages the atoms' charges, and gives any maximum of the density on a bond between two like atoms of a non-metal or metalloid to those atoms.", "Electrons between the atoms, as in an electride, count as an atom's unless the density has a maximum there.", "The values leave out spin–orbit coupling."], "values": {"mean_charges_e": {"Ca": 1.43, "Ir": -0.6, "B": 0.08}, "charges_of_unlike_sites_e": {"Ir1": -0.77, "Ir2": -0.64, "Ir3": -0.48}, "mean_basin_volumes_Å3": {"Ca": 12.3, "Ir": 18.6, "B": 7.5}}, "structure": {"cell": {"a": 5.536, "b": 9.766, "c": 17.113}, "sites": [["Ca", "4a", 0, 0, 0], ["Ca", "8i", 0, 0, 0.1791], ["Ir", "8f", 0.25, 0.25, 0.25], ["Ir", "8i", 0, 0, 0.4139], ["Ir", "16j", 0.25, 0.25, 0.0848], ["B", "8h", 0, 0.3318, 0], ["B", "16m", 0, 0.1572, 0.3275]], "relaxed_in": "r²SCAN", "starting_structure": "a guess, made by putting other elements into another crystal's structure, and relaxing or resizing it with learned potentials"}, "ground_state": {"method": "r²SCAN", "program": "our DFT code", "energy_above_hull_meV_per_atom": 0, "magnetic_order": "none"}, "run_times": {"this_property": ["Our DFT code, r²SCAN single point with Bader charges (17 atoms, 375 k-points): 16 s on 16 vCPUs (AMD EPYC)."]}}